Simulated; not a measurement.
{"formula": "Bi(SO4)F", "space_group": "Pnma", "property": "Bader charges", "method": {"name": "r²SCAN, with Bader's analysis of the density", "program": "our DFT code", "known_error": "In our tests on over 100 crystals, our DFT code's and VASP's mean charges of an element differed by 0.01 e in the median, and by about 0.3 e at most, in perchlorates, where our DFT code's match a calculation with all the electrons."}, "notes": ["A Bader charge is not an oxidation state: in a salt it's usually smaller, and in an alloy it also counts how the atoms share the space.", "Our own script averages the atoms' charges, and gives any maximum of the density on a bond between two like atoms of a non-metal or metalloid to those atoms.", "The values leave out spin–orbit coupling.", "The remaining notes are on the crystal's structure and ground state.", "With spin–orbit coupling a gap in r²SCAN is usually too narrow, so it needn't be nearer the real one than the gap without."], "caution": "The crystal's structure or ground state is in some doubt; see the notes after the results.", "values": {"mean_charges_e": {"Bi": 2.28, "S": 4.1, "O": -1.41, "F": -0.76}, "mean_basin_volumes_Å3": {"Bi": 16.5, "S": 3.5, "O": 15.8, "F": 16.2}}, "structure": {"cell": {"a": 8.633, "b": 7.091, "c": 6.587}, "sites": [["Bi", "4c", 0.0591, 0.25, 0.1649], ["S", "4c", 0.4103, 0.25, 0.8173], ["O", "4c", 0.0216, 0.25, 0.5133], ["O", "4c", 0.25, 0.25, 0.8844], ["O", "8d", 0.058, 0.5841, 0.1832], ["F", "4c", 0.2913, 0.25, 0.3046]], "relaxed_in": "r²SCAN", "starting_structure": "a guess, made by putting other elements into another crystal's structure, and relaxing or resizing it with learned potentials"}, "ground_state": {"method": "r²SCAN", "program": "our DFT code", "energy_above_hull_meV_per_atom": 4, "magnetic_order": "none"}, "notes_on_the_results": {"notes": ["The remaining notes are on the crystal's structure and ground state.", "Learned potentials relaxed some other structures of this formula and put them higher, and DFT didn't calculate them, so one may still be lower.", "Without spin–orbit coupling, a wide gap in r²SCAN of an oxide of Bi is typically within about 10% of the measured edge of absorption."]}, "run_times": {"this_property": ["Our DFT code, r²SCAN single point with Bader charges (28 atoms, 96 k-points): 25 s on 16 vCPUs (AMD EPYC)."]}}